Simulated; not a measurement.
{"title": "Ordered monolayers of R–COOH (R = 1H,1H,2H,2H-perfluorohexyl) on bare Rh(111)", "method": "Plane-wave PAW DFT in VASP 6.6.1, at 0 K with no vibrations. rev-vdW-DF2 relaxed the structures, and r²SCAN+rVV10, optB88-vdW and BEEF-vdW are single points on those. The three vdW-DFs use VASP's recommended PAW datasets at 500 eV, and r²SCAN+rVV10 harder ones at 600 eV. The single points have real-space projectors, a dipole correction and on a metal a finer mesh of k-points than the relaxations. Smearing is Gaussian, of 0.15 eV on a metal and otherwise 0.03, and energies are extrapolated to none. At each density, rigid molecules with extended chains were packed from random starts, the learned potential PET-MAD-S with D3 relaxed and varied the best of those, and DFT relaxed the lowest few. The free molecule is the lowest of up to four conformers, with its chain extended.", "known_errors": "This kind of calculation missed our marks against measured monolayers, each of which was compared at its measured density, or else at the one with the lowest energy per molecule. For 33 layers the change of work function was off by 0.5 to 0.6 eV (69 to 87%, by the functional), mostly too negative, which is about as poor as guessing one value. Only 8 of those were measured from a clean face, and there rev-vdW-DF2 was off by 0.4 eV (56%). The tilts of 22 were off by 23° (109%), mostly too large. The thicknesses of 13 were off by 18%, and the densities of 18 by 19%, both mostly too small. The energies are unchecked. A second, harder search of 55 random layers found a packing over 0.1 eV lower for 3 of them, by up to 0.3 eV (16%). It moved their changes of work function, which depend strongly on the packing, by about 0.14 eV (12%) on average, and by up to 1.6 eV. Finer k-points moved 16 layers' energies by at most 0.02 eV (0.3% on average). The layer is a perfect crystal with at most three molecules in its cell, on a flat face. So small a cell can space the heads unevenly, which overstates a layer's crowding. A real layer has disordered chains, domains and pinholes, and may rebuild the face, as thiolates do on Cu, Ag and Au by binding adatoms. The search started from the stated form of the head, with acidic protons free to move, so another form may be lower. No barrier to forming the layer, or to its falling apart, was calculated. The energies leave out the entropy that a gas loses on binding, and any solvent, so they don't by themselves say which density forms. ", "face": {"name": "bare Rh(111)", "made": "The slab was cut from the bulk crystal, with 4 atomic layers. The lowest 2 are held at the bulk's places. It keeps the lattice constants of r²SCAN+rVV10, and was relaxed again in each layer's own cell.", "caveat": "In r²SCAN+rVV10 this slab is slightly lower with weak magnetic moments, which are probably an artefact of the functional."}, "molecule": {"formula": "C₇H₅F₉O₂", "smiles": "OC(=O)CCC(F)(F)C(F)(F)C(F)(F)C(F)(F)F", "R": "1H,1H,2H,2H-perfluorohexyl"}, "equation": "R–COOH → RCOO* + ½ H₂", "notation": "* marks what is on the face, and a negative energy is downhill from the clean face and the gas. A tilt is from the face's normal, and the thickness runs from the clean face's highest atom to each molecule's highest, both other than H, and is averaged over the cell's molecules. The change of work function is that of the vacuum level over the face, against that under the slab.", "layers": [{"molecules_per_nm²": 3.22, "area_per_molecule_Å²": 31.1, "molecules_in_the_cell": 2, "k_points": "5×6", "energy_of_the_equation_per_molecule_eV": {"rev-vdW-DF2": -1.25, "r²SCAN+rVV10": -1.54, "optB88-vdW": -1.58, "BEEF-vdW": -1.02}, "energy_per_area_in_rev-vdW-DF2_eV_per_nm²": -4.0, "change_of_work_function_eV": {"rev-vdW-DF2": 0.53, "r²SCAN+rVV10": 0.6, "optB88-vdW": 0.59, "BEEF-vdW": 0.73}, "work_function_of_the_clean_slab_eV": {"rev-vdW-DF2": 5.46, "r²SCAN+rVV10": 5.25, "optB88-vdW": 5.47, "BEEF-vdW": 5.37}, "tilt_of_each_tail_degrees": [50, 35], "thickness_Å": 9.9, "gauche_bonds_within_the_cell's_tails": 0, "each_molecule's_bonds_to_the_face_Å": ["O–Rh 2.07, O–Rh 2.10", "O–Rh 2.08, O–Rh 2.08"], "packings_relaxed_with_the_potential": 80, "DFT's_other_packings_above_it_eV_per_molecule": [0.02, 0.03]}, {"molecules_per_nm²": 2.68, "area_per_molecule_Å²": 37.3, "molecules_in_the_cell": 1, "k_points": "6×8", "energy_of_the_equation_per_molecule_eV": {"rev-vdW-DF2": -1.25, "r²SCAN+rVV10": -1.52, "optB88-vdW": -1.57, "BEEF-vdW": -1.05}, "energy_per_area_in_rev-vdW-DF2_eV_per_nm²": -3.3, "change_of_work_function_eV": {"rev-vdW-DF2": -0.5, "r²SCAN+rVV10": -0.45, "optB88-vdW": -0.46, "BEEF-vdW": -0.32}, "work_function_of_the_clean_slab_eV": {"rev-vdW-DF2": 5.46, "r²SCAN+rVV10": 5.24, "optB88-vdW": 5.46, "BEEF-vdW": 5.36}, "tilt_of_each_tail_degrees": [58], "thickness_Å": 9.0, "gauche_bonds_within_the_cell's_tails": 0, "each_molecule's_bonds_to_the_face_Å": ["O–Rh 2.08, O–Rh 2.09"], "packings_relaxed_with_the_potential": 64, "DFT's_other_packings_above_it_eV_per_molecule": [0.05, 0.06]}, {"molecules_per_nm²": 2.3, "area_per_molecule_Å²": 43.5, "molecules_in_the_cell": 1, "k_points": "7×7", "energy_of_the_equation_per_molecule_eV": {"rev-vdW-DF2": -1.21, "r²SCAN+rVV10": -1.49, "optB88-vdW": -1.5, "BEEF-vdW": -0.97}, "energy_per_area_in_rev-vdW-DF2_eV_per_nm²": -2.8, "change_of_work_function_eV": {"rev-vdW-DF2": -0.73, "r²SCAN+rVV10": -0.7, "optB88-vdW": -0.71, "BEEF-vdW": -0.58}, "work_function_of_the_clean_slab_eV": {"rev-vdW-DF2": 5.46, "r²SCAN+rVV10": 5.25, "optB88-vdW": 5.46, "BEEF-vdW": 5.36}, "tilt_of_each_tail_degrees": [64], "thickness_Å": 8.5, "gauche_bonds_within_the_cell's_tails": 0, "each_molecule's_bonds_to_the_face_Å": ["O–Rh 2.07, O–Rh 2.09"], "packings_relaxed_with_the_potential": 62, "DFT's_other_packings_above_it_eV_per_molecule": [0.05, 0.06]}], "between_the_densities": {"molecules_per_nm²_with_the_lowest_energy_per_molecule": {"rev-vdW-DF2": 3.22, "r²SCAN+rVV10": 3.22, "optB88-vdW": 3.22, "BEEF-vdW": 2.68}, "one_density_is_within_0.05_eV_of_the_lowest_in_every_method": true, "energy_of_each_added_molecule_eV": {"from 2.30 to 2.68 per nm²": {"rev-vdW-DF2": -1.5, "r²SCAN+rVV10": -1.7, "optB88-vdW": -1.9, "BEEF-vdW": -1.5}, "from 2.68 to 3.22 per nm²": {"rev-vdW-DF2": -1.2, "r²SCAN+rVV10": -1.7, "optB88-vdW": -1.7, "BEEF-vdW": -0.9}}, "note": "An added molecule's energy is a small difference between two layers, which magnifies their errors several times."}, "structure_of_one_layer": {"molecules_per_nm²": 3.22, "cell_Å": [[0.0, -9.279, 0.0], [6.696, -2.32, 0.0], [0.0, 0.0, 36.0]], "atoms_Å": ["Rh 1.34 -0.77 1.00 held", "Rh 2.68 -1.55 3.19 held", "Rh 4.02 -2.33 5.40", "Rh 5.39 -3.07 7.59", "Rh 5.36 -3.09 1.00 held", "Rh 0.00 -1.55 3.19 held", "Rh 1.35 -2.32 5.39", "Rh 2.68 -3.10 7.59", "Rh 0.00 -7.73 1.00 held", "Rh 1.34 -8.51 3.19 held", "Rh 2.67 -9.28 5.36", "Rh 4.03 -10.02 7.51", "Rh 4.02 -10.05 1.00 held", "Rh 5.36 -10.83 3.19 held", "Rh -0.00 -0.00 5.36", "Rh 1.36 -0.76 7.57", "Rh 1.34 -5.41 1.00 held", "Rh 2.68 -6.19 3.19 held", "Rh 4.02 -6.94 5.37", "Rh 5.36 -7.73 7.51", "Rh 5.36 -7.73 1.00 held", "Rh 0.00 -6.19 3.19 held", "Rh 1.34 -6.96 5.33", "Rh 2.68 -7.72 7.51", "Rh 2.68 -7.73 1.00 held", "Rh 4.02 -8.51 3.19 held", "Rh 5.35 -9.28 5.34", "Rh 0.00 -7.69 7.49", "Rh 0.00 -3.09 1.00 held", "Rh 1.34 -3.87 3.19 held", "Rh 2.68 -4.63 5.37", "Rh 4.01 -5.43 7.60", "Rh 4.02 -5.41 1.00 held", "Rh 5.36 -6.19 3.19 held", "Rh 0.00 -4.63 5.34", "Rh 1.31 -5.43 7.50", "Rh 2.68 -3.09 1.00 held", "Rh 4.02 -3.87 3.19 held", "Rh 5.35 -4.63 5.39", "Rh -0.00 -3.12 7.51", "O 1.23 -9.87 9.63", "C 0.10 -9.72 10.20", "O -1.05 -9.87 9.66", "C 0.12 -9.27 11.64", "C -0.77 -8.03 11.82", "C -0.55 -7.42 13.19", "F 0.73 -6.89 13.27", "F -0.63 -8.39 14.16", "C -1.55 -6.27 13.55", "F -2.79 -6.58 13.05", "F -1.12 -5.13 12.91", "C -1.70 -5.99 15.08", "F -0.45 -5.81 15.61", "F -2.28 -7.07 15.68", "C -2.57 -4.75 15.46", "F -2.57 -4.62 16.81", "F -3.84 -4.94 15.04", "F -2.08 -3.62 14.92", "H -0.25 -10.08 12.29", "H 1.16 -9.06 11.92", "H -1.83 -8.29 11.69", "H -0.53 -7.25 11.06", "O 3.83 -5.30 9.67", "C 3.22 -4.33 10.24", "O 2.67 -3.34 9.66", "C 3.18 -4.37 11.75", "C 2.25 -3.31 12.36", "C 2.40 -3.28 13.87", "F 3.70 -2.96 14.21", "F 2.12 -4.51 14.42", "C 1.47 -2.24 14.57", "F 0.19 -2.42 14.10", "F 1.88 -0.99 14.19", "C 1.41 -2.29 16.13", "F 2.68 -2.29 16.63", "F 0.79 -3.45 16.51", "C 0.64 -1.12 16.81", "F 0.60 -1.35 18.15", "F -0.63 -1.05 16.36", "F 1.25 0.07 16.60", "H 2.88 -5.39 12.06", "H 4.22 -4.24 12.11", "H 1.20 -3.53 12.12", "H 2.48 -2.31 11.96"]}, "run_times": ["rev-vdW-DF2 relaxation of a molecule in VASP, with the learned potential PET-MAD-S choosing the steps, 2 runs (23 atoms): 776 to 960 s each on 32 vCPUs (AMD EPYC).", "single points of a molecule in VASP, in rev-vdW-DF2, optB88-vdW, BEEF-vdW (23 atoms): 309 s on 32 vCPUs (AMD EPYC).", "single points of a molecule in VASP, in r²SCAN+rVV10 (23 atoms): 320 s on 32 vCPUs (AMD EPYC).", "rev-vdW-DF2 relaxation of a molecule in VASP, with the learned potential PET-MAD-S choosing the steps (2 atoms): 160 s on 8 vCPUs (AMD EPYC).", "single points of a molecule in VASP, in rev-vdW-DF2, optB88-vdW, BEEF-vdW (2 atoms): 206 s on 8 vCPUs (AMD EPYC).", "single points of a molecule in VASP, in r²SCAN+rVV10 (2 atoms): 183 s on 8 vCPUs (AMD EPYC).", "search over packings with the learned potential PET-MAD-S and D3 (84 atoms): 417 s on 32 vCPUs (Intel Xeon).", "rev-vdW-DF2 relaxation in VASP, with the learned potential PET-MAD-S choosing the steps, 3 runs (84 atoms): 3,187 to 6,594 s each on 32 vCPUs (AMD EPYC).", "rev-vdW-DF2 relaxation in VASP, with the learned potential PET-MAD-S choosing the steps, 13 runs (24 to 50 atoms): 949 to 4,442 s each on 16 vCPUs (AMD EPYC, Intel Xeon).", "single points in VASP, in rev-vdW-DF2, optB88-vdW, BEEF-vdW, 2 runs (84 atoms): 6,183 to 7,362 s each on 32 vCPUs (AMD EPYC).", "single points in VASP, in rev-vdW-DF2, optB88-vdW, BEEF-vdW, 6 runs (24 to 50 atoms): 5,047 to 7,430 s each on 16 vCPUs (AMD EPYC, Intel Xeon).", "single points in VASP, in r²SCAN+rVV10, 6 runs (24 to 84 atoms): 4,677 to 14,280 s each on 32 vCPUs (AMD EPYC, Intel Xeon).", "single points in VASP, in rev-vdW-DF2, with spin (84 atoms): 3,115 s on 32 vCPUs (AMD EPYC).", "search over packings with the learned potential PET-MAD-S and D3, 2 runs (46 to 50 atoms): 217 to 278 s each on 16 vCPUs (Intel Xeon).", "single points in VASP, in rev-vdW-DF2, with spin, 2 runs (46 to 50 atoms): 1,227 to 2,633 s each on 16 vCPUs (AMD EPYC, Intel Xeon)."]}